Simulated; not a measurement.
{"series": "Adsorption of OHx on bare hexagonal La₂O₃(0001)", "what_changes": "the number of H", "about": "These values are gathered from the members' own records, and the series may have further members that aren't given here. A pair of members is compared in the methods that have both. The methods disagree on it if two put it in opposite orders, each by more than any stated margin, and it's otherwise too close to tell if one is within that margin. Signs are counted likewise. A percentage is null where the mean size is within the margin. Agreement between methods doesn't show that they're right.", "quantities": [{"quantity": "adsorption energy, in eV", "methods_and_checks": ["Plane-wave PAW DFT, with one adsorbate in a periodic slab's cell. A learned potential proposed the poses, r²SCAN+rVV10 relaxed the best, and the other functionals took its lowest structure, which they relaxed again on metals and left as it was elsewhere, so another form may be lower in them. Each value is for the lowest structure found in which the adsorbate stays whole, counted from the clean slab and the free adsorbate, and is negative for binding. A member that reacted in every start, or in effect in its lowest structure, is missing. Reactions weren't searched for and no barrier was calculated, so a member with no remark on a lower product may be only metastable too. Members can also differ in their cell, as each one's coverage shows, and unlike surfaces in their slab's thickness and in how fully they're ended."], "members": [{"member": "O", "note": "0.8 per nm²; O bonded to the surface's La at 2.62 Å; its class is unchecked against measurements", "r²SCAN+rVV10": -2.84, "rev-vdW-DF2": -3.12, "RPBE-D3": -2.67, "HSE06-D3": -2.71, "ωB97M-V": -2.69}, {"member": "OH", "note": "0.8 per nm²; O bonded to the surface's La at 2.44 Å; its class is unchecked against measurements", "r²SCAN+rVV10": -1.57, "rev-vdW-DF2": -1.69, "RPBE-D3": -1.44, "HSE06-D3": -1.38, "ωB97M-V": -1.25}, {"member": "H2O", "note": "0.8 per nm²; O bonded to the surface's La at 2.66 Å, hydrogen-bonded", "r²SCAN+rVV10": -0.7, "rev-vdW-DF2": -0.61, "RPBE-D3": -0.5, "HSE06-D3": -0.7, "ωB97M-V": -0.66}], "agreement": {"margin": 0.05, "all methods": {"on_each_member's_sign": {"agree": 3, "disagree": 0}, "on_each_pair's_order": {"agree": 3, "disagree": 0}}, "rev-vdW-DF2 against r²SCAN+rVV10": {"on_each_member's_sign": {"agree": 3, "disagree": 0}, "on_each_pair's_order": {"agree": 3, "disagree": 0}, "mean_difference": -0.103, "mean_absolute_difference_as_percent_of_the_mean_size": 9.6, "mean_absolute_difference_in_changes_between_members_as_percent_of_their_mean_size": 17.3}, "RPBE-D3 against r²SCAN+rVV10": {"on_each_member's_sign": {"agree": 3, "disagree": 0}, "on_each_pair's_order": {"agree": 3, "disagree": 0}, "mean_difference": 0.167, "mean_absolute_difference_as_percent_of_the_mean_size": 9.8, "mean_absolute_difference_in_changes_between_members_as_percent_of_their_mean_size": 3.3}, "HSE06-D3 against r²SCAN+rVV10": {"on_each_member's_sign": {"agree": 3, "disagree": 0}, "on_each_pair's_order": {"agree": 3, "disagree": 0}, "mean_difference": 0.107, "mean_absolute_difference_as_percent_of_the_mean_size": 6.3, "mean_absolute_difference_in_changes_between_members_as_percent_of_their_mean_size": 8.9}, "ωB97M-V against r²SCAN+rVV10": {"on_each_member's_sign": {"agree": 3, "disagree": 0}, "on_each_pair's_order": {"agree": 3, "disagree": 0}, "mean_difference": 0.17, "mean_absolute_difference_as_percent_of_the_mean_size": 10.0, "mean_absolute_difference_in_changes_between_members_as_percent_of_their_mean_size": 13.1}}}]}